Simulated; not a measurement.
{"formula": "Zr5PtSb3", "space_group": "P6_3/mcm", "property": "plasma frequency and Fermi velocity", "method": {"name": "r²SCAN", "program": "The DFT code and BoltzTraP2 26.3.1", "known_error": "In our tests on 28 metals, its plasma frequencies missed the measured ones by 13% in the median and were mostly too high, most of all in the magnets Fe and FeSn, at 1.7 and 2.6 times the measured."}, "notes": ["BoltzTraP2 interpolated the bands from 144 irreducible k-points. The sums over the Fermi surface are at 300 K, without spin–orbit coupling. The plasma frequency is Drude's, unscreened. All electrons are taken to have one mean free path λ, which isn't calculated. Correlations that make electrons heavier are left out."], "values": {"plasma_frequency_eV": 2.75, "rms_fermi_velocity_1e5_m_per_s": 3.38, "resistivity_times_mean_free_path_1e-16_ohm_m2": 24.9, "lowest_plasma_frequency_eV": 2.06, "highest_plasma_frequency_eV": 3.77, "resistivity_times_mean_free_path_along_best_axis_1e-16_ohm_m2": 13.7, "resistivity_times_mean_free_path_along_worst_axis_1e-16_ohm_m2": 41.8}, "structure": {"cell": {"a": 8.728, "c": 5.813}, "sites": [["Zr", "4d", "1/3", "2/3", 0], ["Zr", "6g", 0.2689, 0, 0.25], ["Pt", "2b", 0, 0, 0], ["Sb", "6g", 0.6135, 0, 0.25]], "relaxed_in": "r²SCAN", "starting_structure": "a guess, made by putting other elements into another crystal's structure, and relaxing or resizing it with learned potentials"}, "ground_state": {"method": "r²SCAN", "program": "dft", "energy_above_hull_meV_per_atom": 0, "magnetic_order": "none"}, "notes_on_the_results": {"notes": ["The plasma frequency is 2.06 eV in the ab plane and 3.77 along c, with a root mean square of 2.75. On their own k-mesh, these sums have 0.54 states per eV and atom at the Fermi level.", "The resistivity times λ is 41.8 × 10⁻¹⁶ Ω m² in the ab plane and 13.7 along c, with a harmonic mean of 24.9."]}, "run_times": {"this_property": ["r²SCAN single point with band energies, 5 runs (18 atoms, 175 k-points): from 8 s (bands at 30 k-points) to 1.8 min (bands at 320 k-points) on 16 vCPUs, summing to 3.2 min.", "BoltzTraP2, band interpolation and Boltzmann transport, 3 runs (18 atoms, 10 bands): from 4 s (30 irreducible k-points) to 5 s (144 irreducible k-points) on 4 vCPUs (AMD EPYC), summing to 13 s.", "Together these used 52 vCPU-minutes."]}}